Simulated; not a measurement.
{"material": "amorphous As₅₁Se₄₉", "family": "chalcogenide glasses", "design": {"Ge": 0, "As": 51, "Sb": 0, "Si": 0, "Ga": 0, "chalcogens": {"Se": 100}}, "nominal_atomic_percent": {"As": 51, "Se": 49.0}, "method": "One small cell of this glass, which a learned potential quenched from the melt. r²SCAN-D3 in the DFT code relaxed the atoms without spin, in a cell whose volume the potential had set, and HSE06 was run on the result. A gap lies between a cell's highest filled and lowest empty levels at Γ. The gap without tail states leaves about four orbitals per hundred atoms out of each band. The formation energy is from the elements' crystals, with no correction. The quench is many orders of magnitude faster than any real melt's, and the glass has no hydrogen or pores, so a deposited film may be denser or lighter. This composition may crystallise or unmix when it is really melted. In tests r²SCAN-D3 lowered the potential's resting cells by 20 to 75 meV/atom, so the potential's structures are approximate.", "check_against_measurements": "None of these values has been checked against measurements.", "atoms_in_the_cell": {"As": 42, "Se": 40}, "shows_crystalline_order": false, "formation_energy_ev_per_atom": -0.015, "r2scan_gap_ev": 1.136, "r2scan_gap_without_tail_states_ev": 1.628, "hse06_gap_ev": 1.573, "hse06_gap_without_tail_states_ev": 2.097, "relaxation": {"converged": true, "steps": 15, "energy_change_ev": -1.575, "largest_force_left_ev_per_angstrom": 0.053}, "structure_from_the_learned_potential": {"cubic_cell_side_angstrom": 13.466, "positions_angstrom": {"As": [[4.354, 12.489, 8.737], [4.011, 1.516, 5.566], [9.677, 11.331, 3.456], [9.459, 8.889, 9.22], [11.208, 2.179, 12.865], [6.736, 1.855, 9.128], [2.962, 3.131, 8.742], [2.361, 4.669, 5.767], [1.869, 11.132, 2.007], [12.617, 5.963, 12.325], [9.259, 8.81, 1.277], [2.719, 6.442, 10.863], [3.998, 8.804, 4.324], [13.295, 13.351, 12.015], [2.104, 8.112, 5.9], [11.892, 6.44, 1.242], [6.886, 3.327, 0.565], [8.668, 7.958, 7.018], [6.123, 10.608, 0.985], [1.55, 5.423, 12.883], [13.167, 7.732, 9.22], [7.967, 13.403, 1.005], [11.71, 9.447, 8.192], [6.419, 13.022, 10.018], [4.405, 3.67, 6.769], [3.482, 8.609, 0.218], [10.935, 1.376, 5.082], [10.49, 4.564, 3.983], [5.899, 9.493, 7.529], [12.091, 12.03, 3.317], [4.111, 4.0, 2.929], [5.092, 7.116, 7.273], [8.548, 1.405, 7.476], [11.814, 13.099, 8.436], [7.62, 12.803, 6.412], [8.39, 2.227, 10.99], [1.702, 2.387, 4.969], [11.46, 5.953, 8.757], [0.315, 10.995, 5.508], [12.091, 3.15, 10.743], [9.025, 2.52, 3.979], [3.767, 11.834, 12.385]], "Se": [[0.039, 13.241, 6.774], [13.285, 1.164, 9.827], [11.936, 3.517, 5.602], [5.238, 1.939, 3.534], [2.947, 13.226, 10.564], [11.934, 0.931, 2.913], [4.105, 4.551, 10.313], [7.999, 11.885, 8.636], [11.885, 4.146, 2.046], [10.068, 3.101, 9.452], [7.965, 11.424, 13.093], [6.99, 8.649, 2.101], [1.726, 7.136, 1.063], [0.411, 8.624, 4.32], [12.778, 8.228, 11.55], [5.107, 10.576, 5.544], [9.737, 6.751, 10.223], [2.167, 10.038, 12.218], [6.279, 1.126, 13.213], [9.538, 6.474, 0.76], [4.593, 4.099, 0.575], [2.74, 13.02, 0.772], [5.417, 6.97, 4.903], [10.883, 13.366, 12.222], [4.414, 10.149, 9.313], [1.78, 10.071, 7.236], [10.295, 8.997, 3.468], [1.952, 2.95, 2.657], [9.696, 11.703, 5.83], [4.621, 7.334, 11.999], [1.855, 12.303, 4.134], [12.979, 11.219, 1.267], [7.938, 3.186, 6.004], [6.497, 12.348, 2.63], [1.228, 4.573, 7.89], [7.56, 4.291, 11.895], [12.354, 11.152, 9.764], [7.25, 6.199, 7.867], [10.758, 6.823, 6.587], [0.046, 1.83, 13.447]]}}, "structure_relaxed_by_dft": {"cubic_cell_side_angstrom": 13.466, "positions_angstrom": {"As": [[4.259, 12.392, 8.662], [4.325, 1.533, 5.569], [9.624, 11.715, 3.07], [9.406, 9.095, 9.517], [11.112, 2.236, 13.032], [6.692, 1.969, 8.938], [3.008, 2.606, 8.592], [2.179, 4.361, 5.815], [1.684, 11.011, 1.781], [12.604, 5.91, 12.463], [9.204, 8.784, 1.094], [2.381, 5.622, 10.89], [4.059, 8.822, 4.233], [13.071, 13.157, 12.269], [2.067, 8.043, 5.604], [12.018, 6.671, 1.294], [6.857, 3.197, 0.519], [8.653, 8.208, 7.325], [5.976, 10.489, 0.809], [1.415, 5.123, 13.161], [13.107, 7.832, 9.238], [7.383, 13.446, 1.117], [11.61, 9.627, 8.451], [6.423, 13.075, 9.734], [4.389, 3.722, 6.807], [3.579, 8.373, 13.195], [11.276, 1.605, 5.361], [10.81, 4.816, 4.08], [5.925, 9.532, 7.443], [12.071, 12.183, 3.299], [4.346, 4.0, 3.147], [5.091, 7.192, 7.215], [8.521, 1.559, 7.308], [12.235, 13.09, 8.446], [7.459, 13.066, 6.123], [8.26, 2.227, 10.898], [1.937, 2.094, 4.761], [11.386, 6.067, 9.02], [0.347, 10.916, 5.378], [11.978, 3.137, 10.854], [9.389, 2.721, 4.139], [3.751, 11.748, 12.331]], "Se": [[0.61, 13.214, 7.041], [13.304, 1.161, 10.116], [12.281, 3.805, 5.689], [5.66, 2.026, 3.678], [2.949, 13.154, 10.548], [12.026, 1.124, 3.083], [3.485, 3.49, 10.795], [7.986, 12.03, 8.255], [12.339, 4.465, 2.202], [9.986, 3.275, 9.57], [7.855, 11.535, 13.173], [6.864, 8.309, 1.3], [2.111, 6.985, 1.03], [0.416, 8.702, 4.012], [13.064, 8.129, 11.648], [4.992, 10.637, 5.55], [9.742, 6.954, 10.492], [2.137, 9.936, 12.049], [5.774, 1.17, 13.216], [9.624, 6.42, 1.147], [5.039, 4.692, 0.931], [2.6, 12.972, 0.622], [5.577, 7.092, 4.855], [10.678, 13.456, 12.258], [4.515, 10.105, 9.349], [1.791, 9.962, 7.035], [9.829, 9.341, 3.372], [2.346, 2.81, 2.552], [9.66, 12.279, 5.412], [4.347, 6.848, 11.558], [1.898, 12.159, 3.872], [12.753, 11.32, 1.181], [8.168, 3.583, 6.059], [6.136, 12.064, 2.675], [1.105, 3.912, 7.941], [7.376, 4.242, 11.871], [12.671, 11.193, 9.934], [7.151, 6.507, 8.232], [10.593, 6.855, 6.879], [13.4, 1.688, 0.117]]}}, "run_times": ["a learned potential's quench at 0.5 K/ps in LAMMPS, 4 melts to a run, 4 runs (400 atoms): 5,828 to 5,893 s each on 4 vCPUs (AMD EPYC).", "a learned potential's quench of 6 small cells in LAMMPS (79 atoms): 249 s on 4 vCPUs (Intel Xeon).", "r²SCAN-D3 relaxation, 6 runs (79 to 82 atoms): 217 to 417 s each on 16 vCPUs (AMD EPYC, Intel Xeon).", "r²SCAN-D3 single point, 6 runs (79 to 82 atoms): 10 to 22 s each on 16 vCPUs (AMD EPYC, Intel Xeon).", "HSE06 single point, 6 runs (79 to 82 atoms): 28 to 63 s each on 16 vCPUs (AMD EPYC, Intel Xeon)."]}